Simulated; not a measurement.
{"reaction": "InF3 + In(CH3)3 → In(CH3)F2 + In(CH3)2F", "what": "Exchange of ligands in the gas: F on In changes places with CH3 on the In of In(CH3)3.", "about": "One reaction of two uncharged molecules in the gas. The first is a precursor for atomic layer or chemical vapour deposition, a fragment of one or the product of its earlier exchanges, and the other a co-reactant, etchant, by-product or radical that it may meet. Such reactions run where doses overlap, and are only analogues of those on a surface. The reaction was listed by rule, so the same pair may react faster in another way, and its molecules may never have been made. Each is taken as a monomer, though some, such as BH3 and many of Al's, dimerise. Formulas show which atoms are joined, and no multiple bonds.", "method": {"program": "PySCF 2.15.1, in Gaussian basis sets with density fitting. Elements beyond Kr have scalar-relativistic core potentials, and lighter ones no relativity.", "search": "The learned potential OrbMol-v2 searched each molecule's shapes, conformers and spins. It sought the path from random guesses with the bonds half made, and by drawing the free molecules together, and followed each saddle down on both sides. Isomers of one complex are taken to interconvert freely.", "structures": "The lowest few forms of each molecule and the lowest path's saddles were relaxed in ωB97X-D3(BJ), in def2-TZVP with def2-SVP on C and H. So were that path's intermediates, and the reactants' complex and the deepest one where the potential binds them by over 34 kJ/mol, in one whole spin. That functional also gave the harmonic vibrations (by finite differences), the dipoles, the Mayer bond orders and the Hirshfeld charges, whose free atoms are spherical, spin-restricted Hartree–Fock ones.", "energies": "Single points on those structures in def2-TZVPD, with no counterpoise correction. ωB97M-V is the main method, and each molecule has the spin that is lowest in it. Open shells are unrestricted, and so is a singlet saddle, pair's complex or molecule with a partly filled d shell, where ωB97X-D3(BJ) finds that lower. Those states were tested for stability only in that functional, from which the others start. The d⁰ molecules of Cr, Ru and Os were tested too, unless a doubt says otherwise, but are taken as open shells only where all four functionals prefer that by 8 kJ/mol or more, since exact exchange favours it. Other singlet molecules are restricted and untested. r²SCAN has no exact exchange, and usually puts barriers too low. Spin–orbit coupling is left out, but for the levels of free O, OH and halogen atoms, which are from separate first-order PBE0 runs in our DFT code.", "CCSD(T)": "On restricted Hartree–Fock orbitals with a frozen core, in def2-TZVPP, plus MP2's change on going to def2-QZVPP. It isn't extrapolated to a complete basis. Transition metals' outer s and p shells, and the d shells of Ga to Br and In to I, are correlated in these valence bases with no counterpoise correction, which overbinds their saddles and complexes (by up to 26 kJ/mol, or 39%, in a few tests in MP2).", "thermal_terms": "Ideal gases at 1 bar, of rigid rotors with unscaled harmonic vibrations, each in one conformer. The entropy of modes under about 100 cm⁻¹ is damped by Grimme's formula. All the methods share these terms.", "rates": "Transition-state theory from the free reactants over each saddle, with Eckart's tunnelling. That is in series with their meeting, as hard spheres 5 Å across, and with the products' parting, by detailed balance with such a meeting (or for a single product, with its falling apart at kT/h). They're forward rates, in the limit of high pressure, with any complex in a steady state. An error of 10 kJ/mol changes one eightfold at 300 °C. The shared entropies' error can be tenfold too, and isn't in the spread."}, "known_errors": ["Against measurements on small molecules, ωB97M-V missed three of our five marks. Its reaction enthalpies are off by 7 kJ/mol on average (8%) in 27 cases with no transition metal, which passed, and by 20 (24%) in 14 with one, which missed. Its 16 rates of abstraction are off threefold on average, which passed. Its 12 other rates are off twentyfold, and their changes between like cases by 106%, which missed. The worst are its only two of transition metals: Ti(NMe2)4 with NH3 is ten million times too slow, for no known reason, and Fe(CO)4 with H2, which changes spin, 20,000 times too fast. Its 20 activation energies are off by 7 kJ/mol (42%), which missed. In that order CCSD(T), which lacks that Ti case, is off by 6%, 16%, elevenfold, eightfold and 21%. Four more cases have no calculated rate. Nearly all the rates are of silanes and germanes, and none is of Mo, W, Ru, Rh or Ir, nor of an exchange between centres, a silylation, an addition to an oxo or a transfer of O.", "In 47 random cases with a rate, most of them small, a separate search from other random starts gave one over ten times higher in 1 (2%), by 300,000 times, and over ten times lower in 2.", "DFT refines only the potential's lowest saddle for a stage, unless that fails. "], "molecules": {"InF3": {"spin": "singlet", "reacting_bonds": ["In–F 1.92 Å, order 0.91"], "charges_e": ["In +0.99"], "dipole_D": 0.01, "symmetry_number": 6}, "In(CH3)3": {"spin": "singlet", "reacting_bonds": ["In–C 2.15 Å, order 1.03"], "charges_e": ["In +0.60"], "dipole_D": 0.01, "symmetry_number": 6}, "In(CH3)F2": {"spin": "singlet", "reacting_bonds": ["In–C 2.11 Å, order 1.10"], "charges_e": ["In +0.81"], "dipole_D": 4.62, "symmetry_number": 2}, "In(CH3)2F": {"spin": "singlet", "reacting_bonds": ["In–F 1.98 Å, order 0.78"], "charges_e": ["In +0.68"], "dipole_D": 3.74, "symmetry_number": 2}}, "reaction_enthalpy_at_298_K_kJ_mol": {"ωB97M-V": -86.1, "PW6B95-D3(BJ)": -91.3, "PBE0-D3(BJ)": -88.4, "r²SCAN-D4": -90.7, "CCSD(T)": -83.2, "range": "8.1 kJ/mol, 9% of their mean size", "signs": "agree"}, "of_which_zero_point_kJ_mol": 3.6, "reaction_entropy_at_298_K_J_mol_K": 6.1, "ωB97M-V_reaction_free_energy_at_1_bar_kJ_mol": {"100 °C": -88.4, "200 °C": -88.9, "300 °C": -89.4, "400 °C": -89.9}, "paths": [{"whole_spin": "singlet", "tries": 64, "path": "The lowest found. A lower one may exist.", "stages": [{"no_barrier": "On the potential the free reactants can fall together into the products' complex with no barrier. ωB97X-D3(BJ) single points at 20 places on that approach, from +2 to -310 kJ/mol over those molecules in their lowest spins, show none over 4 kJ/mol, though one between two of them wouldn't show, and that functional and basis tend to bind more than ωB97M-V does."}], "lowest_complexes_found": [{"what": "the products' complex", "enthalpy_over_the_free_reactants_at_298_K_kJ_mol": {"ωB97M-V": -287.0, "PW6B95-D3(BJ)": -283.8, "PBE0-D3(BJ)": -278.0, "r²SCAN-D4": -294.2, "range": "16.2 kJ/mol, 6% of their mean size", "signs": "agree"}, "entropy_at_298_K_J_mol_K": -166.4, "parting": ["In–F 2.09 Å, order 0.43", "In–C 5.02 Å, order 0.00"], "forming": ["In–C 2.11 Å, order 1.12", "In–F 2.19 Å, order 0.32"], "other_bonds_between_the_two": ["F–In 2.19 Å, order 0.32"], "charge_on_the_first_reactants_atoms_e": -0.28}]}], "rates": {"no_saddle": "The methods enter only by the reaction's free energy, so their agreement says nothing of the rate's error.", "°C": [100, 200, 300, 400], "log10_rate_constant_cm3_per_molecule_and_s": {"hard spheres": [-9.6, -9.6, -9.5, -9.5]}, "ωB97M-V_log10_chance_per_collision": [0.0, 0.0, 0.0, 0.0], "ωB97M-V_limited_at_300_°C_by": "the reactants' meeting, so this is only a ceiling, and the need to line up can make the real rate far lower"}, "doubts": ["Some of these results are doubtful; see the notes after them."], "notes_on_the_results": {"doubts": ["At 100 °C and 1 bar a complex's free energy in ωB97M-V is 136 kJ/mol under both the free reactants' and the products'. So once collisions have cooled it the pair can be held there, and the products may come far more slowly than this rate, which counts only free reactants."]}, "run_times": ["search over shapes, conformers and spins, with the learned potential OrbMol-v2, 4 runs (4 to 13 atoms): 15 to 21 s each on 4 vCPUs (AMD EPYC, Intel Xeon).", "ωB97X-D3(BJ) relaxations and vibrations, and single points in four functionals, in PySCF, 4 runs (4 to 13 atoms): 51 to 356 s each on 4 vCPUs (AMD EPYC, Intel Xeon).", "search for a reaction's path, with the learned potential OrbMol-v2 (17 atoms): 203 s on 16 vCPUs (Intel Xeon).", "ωB97X-D3(BJ) single points along a path, in PySCF (17 atoms): 370 s on 8 vCPUs (AMD EPYC).", "ωB97X-D3(BJ) relaxation of a complex, its vibrations, and single points in four functionals, in PySCF (17 atoms): 1,388 s on 8 vCPUs (AMD EPYC).", "CCSD(T) in a triple-zeta basis, and MP2 in that and a quadruple-zeta one, in PySCF (4 atoms): 72 s on 4 vCPUs (AMD EPYC).", "CCSD(T) in a triple-zeta basis, and MP2 in that and a quadruple-zeta one, in PySCF, 3 runs (7 to 13 atoms): 152 to 517 s each on 8 vCPUs (AMD EPYC)."]}